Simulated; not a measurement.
{"material": "I4/mmm Pt₂Si(100) on Fm-3m CaTe(100)", "family": "metals on semiconductors and insulators", "design": {"substrate": "CaTe", "film": "Pt2Si", "fit": 1}, "method": "One abrupt interface between two stoichiometric slabs in vacuum, at 0 K, with the film strained to the substrate. Each crystal was relaxed beforehand in r²SCAN+rVV10 in VASP. The learned potential PET-MAD ranked its faces and endings, and with D3 chose the arrangement, and but for a ferromagnet set the film's thinning and inner displacements and each slab's far face, which DFT holds as they are. r²SCAN+rVV10 in our DFT code (PAW, 480 eV, dipole correction) relaxed up to 6 Å on each side of the interface, and the same atoms of each slab alone, for up to three pairs of endings. The values are those of the pair with the highest work of separation less what its two cuts cost in the potential. Band edges are those of the unstrained bulk crystals in HSE06, plus any spin–orbit shift from r²SCAN in VASP, lined up by the atoms' potentials in each slab's middle, and followed to the interface along any field there.", "check_against_measurements": {"summary": "The barriers were compared with published measurements on 249 pairs, whatever face was measured and with a pair's two barriers related by its measured gap, and were 0.45 eV off for electrons and 0.53 for holes (root mean square), with the largest misses on wide gaps. Their differences between two substrates under one metal beat predicting none, though for electrons only narrowly without the gaps of over 5 eV, but those between two metals on one substrate didn't: they were 0.44 eV off against 0.38, though 70% of those measured at 0.2 eV or more had the right sign. The works were compared with those of 62 pairs, mostly from liquid drops on ceramics or glass and then raised by 28% (the median by which the solid metals' calculated surface energies exceed their liquids' measured surface tensions), and were 0.76 J/m² too high on average, most of all on nitrides, SiC and diamond, and their differences were worse than predicting none (1.04 against 0.54 J/m²). The dipole is unchecked. Where two metals' barriers were calculated to differ by 0.65 eV or more, the measured difference was typically a third of that, so a ranking of metals is the calculation's, and may not hold in real contacts. The 25 electron barriers that were calculated at 0.6 eV or less, with 1.5 eV or more for holes, were 0.5 eV too low on average. About a fifth of the library was added after this comparison: most of its magnets, ordered alloys and semimetals, every crystal of over 24 atoms, and those with Pr, Nd or a noble gas. Eleven electron barriers with those metals, seven of them Cr's, were then 0.77 eV off, or 0.43 without Cr on BN, which was 2.2 eV too low. Three more were stopped unfinished.", "properties": {"electron barrier": {"bar": "missed, with an error in a change of substrate of 0.63 eV, against a bar of 0.40 and 1.31 for predicting no change", "least_change_taken_as_resolved": "0.65 eV"}, "hole barrier": {"bar": "missed, with an error in a change of substrate of 0.80 eV, against a bar of 0.40 and 1.71 for predicting no change", "least_change_taken_as_resolved": "0.8 eV"}}, "failed": {"a barrier's change between two metals on one substrate": "an error of 0.44 eV, against a bar of 0.40 and 0.38 for predicting no change", "work of separation": "an error in a change of 1.04 J/m², against a bar of 0.45 and 0.54 for predicting no change"}}, "known_limit": "Against measurements of liquid metals on crystals with a gap, this method's works of separation did worse than predicting no change. They are those of ideal, clean faces, and can be many times the measured ones, above all on diamond, SiC and nitrides. Our DFT code often warns that a k-mesh, which is shifted off Γ, lacks the crystal's symmetry. For 107 bulk crystals with that warning, the HSE06 gaps were within 0.1 eV of VASP's. Its effect on the slabs is untested.", "warnings": ["Nothing tests whether the two crystals would react, or whether this interface could be grown. Other faces, endings or oxygen contents can give very different values."], "substrate": {"formula": "CaTe", "space_group": "Fm-3m", "lattice_lengths_A": [6.36, 6.36, 6.36], "face": "(100)", "cells_in_the_ending": 1, "outer_planes_before_relaxing": "CaTe, CaTe at 3.2 Å", "hse06_gap_eV": 2.02, "spin_orbit_coupling_included": true, "bare_ionisation_energy_eV": 4.66, "bare_electron_affinity_eV": 2.64}, "film": {"formula": "Pt2Si", "space_group": "I4/mmm", "lattice_lengths_A": [3.938, 3.938, 5.954], "face": "(100)", "cells_in_the_ending": 1, "outer_planes_before_relaxing": "Pt₂Si, Pt₂Si at 2.0 Å", "bare_work_function_eV": 5.36}, "fit": "5 cells of Pt₂Si(100) on 6 of CaTe(100), with [02-1] along [01-3], in 121.3 Å² and 162 atoms; the film is strained by +2.1% and +1.3% in the plane and −2.2% along its normal", "values": {"electron_barrier_eV": 0.85, "hole_barrier_eV": 1.17, "work_of_separation_J_per_m2": 1.12, "shortest_distance_across_A": 2.78, "interface_dipole_eV": 1.87}, "standard_errors": {}, "definitions": {"electron_barrier_eV": "The substrate's conduction edge less the Fermi level.", "hole_barrier_eV": "The Fermi level less the substrate's valence edge.", "work_of_separation_J_per_m2": "The energy to part the interface into two relaxed slabs, with the film still strained.", "shortest_distance_across_A": "The shortest distance between an atom of the substrate and one of the film.", "interface_dipole_eV": "How far joining raises the film's levels against the substrate's, from where a common vacuum level puts them."}, "search": ["the learned potential PET-MAD, with D3's dispersion, relaxed 32 placings, and has a work of separation of 1.19 J/m² for this one", "CaTe ends, before relaxing and in one cell of its face, in CaTe, CaTe at 3.2 Å", "Pt₂Si ends, before relaxing and in one cell of its face, in Pt₂Si, Pt₂Si at 2.0 Å"], "other_endings": [], "bonding": "shortest distance across 2.78 Å (Pt–Te, the film's atom first); contacts within 1.17 times their covalent radii and 0.7 Å of both atoms' shortest: Pt–Te 6.6 per nm² at 2.78–3.02 Å, Pt–Ca 6.6 per nm² at 2.83–3.18 Å, Si–Ca 2.5 per nm² at 2.92–3.25 Å", "structure": {"cell_A": [[4.497, 8.994, 0.0], [-8.994, 8.994, 0.0], [0.0, 0.0, 43.2]], "symbols": "Ca Te Ca Te Ca Te Ca Te Ca Te Ca Te Ca Te Ca Te Ca Te Ca Te Ca Te Ca Te Ca Te Ca Te Ca Te Ca Te Ca Te Ca Te Ca Te Ca Te Ca Te Ca Te Ca Te Ca Te Ca Te Ca Te Ca Te Ca Te Ca Te Ca Te Ca Te Ca Te Ca Te Ca Te Ca Te Ca Te Pt Pt Si Pt Pt Si Pt Pt Si Pt Pt Si Pt Pt Si Pt Pt Si Pt Pt Si Pt Pt Si Pt Pt Si Pt Pt Si Pt Pt Si Pt Pt Si Pt Pt Si Pt Pt Si Pt Pt Si Pt Pt Si Pt Pt Si Pt Pt Si Pt Pt Si Pt Pt Si Pt Pt Si Pt Pt Si Pt Pt Si Pt Pt Si Pt Pt Si Pt Pt Si Pt Pt Si Pt Pt Si Pt Pt Si Pt Pt Si", "substrate_atoms": 72, "positions_from_the_learned_potential_A": [[-2.24, 6.74, 7.71], [-4.49, 4.5, 7.54], [-4.49, 4.5, 10.75], [-2.25, 6.75, 10.8], [-2.25, 6.75, 13.96], [-0.0, 13.49, 13.96], [-0.0, 13.49, 17.14], [-2.25, 6.75, 17.14], [-2.27, 6.71, 20.25], [-0.04, 13.49, 20.32], [0.01, 13.47, 23.56], [-2.28, 6.7, 23.36], [-2.24, 11.24, 7.71], [-4.49, 8.99, 7.54], [-4.49, 9.0, 10.75], [-2.25, 11.24, 10.8], [-2.25, 11.24, 13.96], [-4.5, 8.99, 13.96], [-4.5, 8.99, 17.14], [-2.25, 11.24, 17.14], [-2.24, 11.25, 20.34], [-4.47, 9.0, 20.35], [-4.48, 9.01, 23.64], [-2.18, 11.28, 23.71], [-6.74, 6.74, 7.71], [-4.49, 13.49, 7.54], [-4.49, 13.49, 10.75], [-6.74, 6.75, 10.8], [-2.25, 15.74, 13.96], [-4.5, 13.49, 13.96], [-4.5, 13.49, 17.14], [-2.25, 15.74, 17.14], [-6.76, 6.77, 20.27], [-4.5, 13.5, 20.29], [-4.51, 13.5, 23.41], [-2.34, 15.81, 23.42], [-6.74, 11.24, 7.71], [-8.99, 8.99, 7.54], [-8.99, 9.0, 10.75], [-6.74, 11.24, 10.8], [-6.75, 11.24, 13.96], [0.0, 0.0, 13.96], [0.0, 0.0, 17.14], [-6.75, 11.24, 17.14], [-6.73, 11.22, 20.27], [4.47, 9.0, 20.36], [4.46, 9.0, 23.63], [-6.67, 11.2, 23.42], [2.25, 6.74, 7.71], [0.0, 4.5, 7.54], [0.01, 4.5, 10.75], [2.25, 6.75, 10.8], [2.25, 6.75, 13.96], [0.0, 4.5, 13.96], [0.0, 4.5, 17.14], [2.25, 6.75, 17.14], [2.24, 6.74, 20.34], [0.04, 4.5, 20.32], [-0.03, 4.54, 23.58], [2.17, 6.73, 23.71], [-2.24, 2.25, 7.71], [0.0, 8.99, 7.54], [0.01, 9.0, 10.75], [-2.25, 2.25, 10.8], [2.25, 11.24, 13.96], [0.0, 8.99, 13.96], [0.0, 8.99, 17.14], [2.25, 11.24, 17.14], [-2.22, 2.3, 20.26], [0.0, 9.0, 20.27], [-0.01, 9.0, 23.34], [-2.24, 2.32, 23.37], [1.07, 11.36, 35.58], [-4.66, 4.84, 35.57], [-1.34, 11.7, 35.66], [-2.04, 13.09, 33.7], [-0.65, 10.31, 33.7], [1.8, 9.91, 33.83], [1.13, 11.27, 31.81], [-4.71, 4.95, 31.81], [-1.34, 11.71, 31.82], [-2.03, 13.07, 29.88], [-0.64, 10.34, 29.93], [1.82, 9.92, 29.92], [1.11, 11.29, 28.0], [-4.68, 4.89, 27.99], [-1.34, 11.68, 27.95], [-1.98, 13.0, 26.0], [-0.63, 10.28, 26.02], [1.75, 9.9, 26.16], [-6.12, 7.77, 35.58], [-7.36, 10.24, 35.57], [-4.04, 17.1, 35.66], [-0.24, 0.5, 33.7], [-3.35, 15.71, 33.7], [-5.39, 6.31, 33.83], [-6.07, 7.67, 31.81], [-7.41, 10.35, 31.81], [-4.04, 17.1, 31.82], [-0.21, 0.48, 29.88], [-3.38, 15.75, 29.91], [-5.4, 6.31, 29.89], [-6.16, 7.68, 28.01], [-7.33, 10.34, 28.01], [-4.03, 17.11, 27.82], [-0.38, 0.79, 26.33], [-3.34, 15.57, 25.99], [-5.43, 6.22, 26.17], [0.17, 4.17, 35.58], [-1.06, 6.64, 35.57], [-2.24, 4.51, 35.66], [-2.94, 5.9, 33.7], [-1.55, 3.12, 33.7], [0.91, 2.71, 33.83], [0.23, 4.07, 31.81], [-1.11, 6.75, 31.81], [-2.24, 4.51, 31.82], [-2.93, 5.86, 29.89], [-1.56, 3.16, 29.89], [0.92, 2.72, 29.89], [0.19, 4.13, 27.99], [-1.1, 6.71, 28.0], [-2.24, 4.51, 27.86], [-2.95, 5.78, 25.92], [-1.54, 3.25, 25.92], [0.94, 2.8, 26.16], [-2.52, 9.56, 35.58], [-3.76, 12.04, 35.57], [-4.94, 9.9, 35.66], [-5.64, 11.29, 33.7], [-4.25, 8.52, 33.7], [-1.79, 8.11, 33.83], [-2.47, 9.47, 31.81], [-3.81, 12.15, 31.81], [-4.94, 9.91, 31.82], [-5.61, 11.26, 29.91], [-4.28, 8.54, 29.88], [-1.8, 8.09, 29.92], [-2.46, 9.51, 28.06], [-3.79, 12.03, 28.01], [-4.96, 9.9, 27.83], [-5.64, 11.43, 25.98], [-4.12, 8.24, 26.32], [-1.75, 8.12, 26.18], [-5.22, 14.96, 35.58], [2.54, 8.44, 35.57], [1.35, 6.31, 35.66], [0.66, 7.7, 33.7], [2.05, 4.92, 33.7], [-4.49, 13.5, 33.83], [-5.17, 14.86, 31.81], [2.48, 8.55, 31.81], [1.36, 6.31, 31.82], [0.66, 7.67, 29.92], [2.04, 4.95, 29.88], [-4.49, 13.51, 29.88], [-5.2, 14.98, 28.01], [2.45, 8.51, 28.06], [1.35, 6.34, 27.94], [0.62, 7.75, 26.02], [1.99, 5.01, 26.0], [-4.49, 13.51, 26.31]], "relaxed_positions_A": [[-2.24, 6.74, 7.71], [-4.49, 4.5, 7.54], [-4.49, 4.5, 10.75], [-2.25, 6.75, 10.8], [-2.25, 6.75, 13.96], [0.0, 13.49, 13.96], [0.0, 13.49, 17.14], [-2.25, 6.75, 17.14], [-2.27, 6.71, 20.24], [-0.03, 13.5, 20.3], [0.01, 13.49, 23.53], [-2.25, 6.67, 23.34], [-2.24, 11.24, 7.71], [-4.49, 8.99, 7.54], [-4.49, 9.0, 10.75], [-2.25, 11.24, 10.8], [-2.25, 11.24, 13.96], [-4.5, 8.99, 13.96], [-4.5, 8.99, 17.14], [-2.25, 11.24, 17.14], [-2.24, 11.26, 20.35], [-4.47, 9.0, 20.36], [-4.44, 8.98, 23.7], [-2.19, 11.3, 23.69], [-6.74, 6.74, 7.71], [-4.49, 13.49, 7.54], [-4.49, 13.49, 10.75], [-6.74, 6.75, 10.8], [-2.25, 15.74, 13.96], [-4.5, 13.49, 13.96], [-4.5, 13.49, 17.14], [-2.25, 15.74, 17.14], [-6.76, 6.78, 20.27], [-4.5, 13.5, 20.29], [-4.5, 13.5, 23.4], [-2.33, 15.83, 23.42], [-6.74, 11.24, 7.71], [-8.99, 8.99, 7.54], [-8.99, 9.0, 10.75], [-6.74, 11.24, 10.8], [-6.75, 11.24, 13.96], [0.0, 0.0, 13.96], [0.0, 0.0, 17.14], [-6.75, 11.24, 17.14], [-6.73, 11.22, 20.28], [4.47, 9.0, 20.37], [4.45, 9.03, 23.7], [-6.66, 11.17, 23.42], [2.25, 6.74, 7.71], [0.0, 4.5, 7.54], [0.01, 4.5, 10.75], [2.25, 6.75, 10.8], [2.25, 6.75, 13.96], [0.0, 4.5, 13.96], [0.0, 4.5, 17.14], [2.25, 6.75, 17.14], [2.24, 6.74, 20.35], [0.03, 4.5, 20.3], [-0.01, 4.53, 23.53], [2.19, 6.71, 23.69], [-2.24, 2.25, 7.71], [0.0, 8.99, 7.54], [0.01, 9.0, 10.75], [-2.25, 2.25, 10.8], [2.25, 11.24, 13.96], [0.0, 8.99, 13.96], [0.0, 8.99, 17.14], [2.25, 11.24, 17.14], [-2.23, 2.29, 20.24], [0.0, 9.0, 20.27], [0.0, 9.01, 23.34], [-2.25, 2.35, 23.34], [1.07, 11.36, 35.61], [-4.66, 4.84, 35.6], [-1.35, 11.7, 35.68], [-2.04, 13.09, 33.73], [-0.65, 10.31, 33.73], [1.8, 9.91, 33.86], [1.12, 11.27, 31.84], [-4.72, 4.95, 31.84], [-1.35, 11.71, 31.85], [-2.02, 13.06, 29.89], [-0.64, 10.34, 29.94], [1.83, 9.92, 29.95], [1.13, 11.29, 28.01], [-4.68, 4.88, 28.0], [-1.33, 11.66, 27.97], [-1.91, 12.92, 26.0], [-0.63, 10.25, 26.06], [1.74, 9.92, 26.14], [-6.13, 7.77, 35.61], [-7.36, 10.24, 35.6], [-4.05, 17.1, 35.68], [-0.24, 0.5, 33.73], [-3.35, 15.71, 33.73], [-5.4, 6.31, 33.86], [-6.07, 7.67, 31.84], [-7.41, 10.35, 31.84], [-4.04, 17.1, 31.85], [-0.19, 0.46, 29.89], [-3.39, 15.75, 29.92], [-5.41, 6.31, 29.93], [-6.16, 7.64, 28.02], [-7.33, 10.37, 28.02], [-4.02, 17.12, 27.81], [-0.4, 0.86, 26.38], [-3.32, 15.52, 26.01], [-5.43, 6.17, 26.16], [0.17, 4.17, 35.61], [-1.07, 6.64, 35.6], [-2.25, 4.51, 35.68], [-2.94, 5.9, 33.73], [-1.55, 3.12, 33.73], [0.9, 2.71, 33.86], [0.22, 4.07, 31.84], [-1.12, 6.75, 31.84], [-2.25, 4.51, 31.85], [-2.94, 5.86, 29.9], [-1.56, 3.16, 29.9], [0.92, 2.71, 29.92], [0.18, 4.14, 28.0], [-1.12, 6.73, 28.01], [-2.25, 4.51, 27.9], [-2.92, 5.76, 25.92], [-1.57, 3.27, 25.92], [0.93, 2.85, 26.16], [-2.53, 9.56, 35.61], [-3.77, 12.04, 35.6], [-4.95, 9.9, 35.68], [-5.64, 11.29, 33.73], [-4.25, 8.52, 33.73], [-1.8, 8.11, 33.86], [-2.48, 9.47, 31.84], [-3.82, 12.15, 31.84], [-4.94, 9.91, 31.85], [-5.61, 11.26, 29.92], [-4.31, 8.56, 29.89], [-1.83, 8.1, 29.95], [-2.45, 9.48, 28.07], [-3.79, 12.04, 28.02], [-4.97, 9.89, 27.81], [-5.67, 11.48, 26.0], [-4.1, 8.17, 26.38], [-1.74, 8.09, 26.14], [-5.23, 14.96, 35.61], [2.53, 8.44, 35.6], [1.35, 6.31, 35.68], [0.65, 7.7, 33.73], [2.04, 4.92, 33.73], [-4.5, 13.5, 33.86], [-5.17, 14.86, 31.84], [2.48, 8.55, 31.84], [1.35, 6.31, 31.85], [0.65, 7.68, 29.94], [2.03, 4.96, 29.89], [-4.5, 13.5, 29.91], [-5.2, 14.97, 28.02], [2.46, 8.54, 28.07], [1.33, 6.36, 27.97], [0.63, 7.77, 26.06], [1.92, 5.1, 26.0], [-4.49, 13.5, 26.33]], "largest_force_eV_per_A": 0.019}, "run_times": ["structure search with the learned potential PET-MAD and D3 (162 atoms): 163 s on 16 vCPUs (AMD EPYC).", "r²SCAN+rVV10 potentials and edges of a bulk crystal in our DFT code (2 atoms): 4 s on 16 vCPUs (AMD EPYC).", "HSE06 band edges of a bulk crystal in our DFT code (2 atoms): 4 s on 16 vCPUs (AMD EPYC).", "r²SCAN+rVV10 relaxation of a slab in our DFT code, 3 runs (72 to 162 atoms): 54 to 449 s each on 16 vCPUs (AMD EPYC).", "r²SCAN+rVV10 single point of a slab in our DFT code (162 atoms): 493 s on 60 vCPUs (AMD EPYC).", "r²SCAN+rVV10 single point of a slab in our DFT code, 2 runs (72 to 90 atoms): 266 to 351 s each on 16 vCPUs (AMD EPYC, Intel Xeon)."]}